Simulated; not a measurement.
{"formula": "LaEu3Al8", "space_group": "R3m", "property": "magnetic ground state among collinear orders", "method": {"name": "r²SCAN", "program": "dft", "known_error": "On compounds whose moments are Eu's in our tests, it told rightly whether a magnet has a net moment or is an antiferromagnet in 40 of 65, gave a net moment to 25 of the 51 antiferromagnets, and gave moments to all 6 that have no magnetic order. Its competing phases and elements may have used any of our builds. Put on one zero, their energies agreed within 0.13 meV per atom in nine of ten, but about one magnetic run in fifty ended in another state."}, "notes": ["The moments are spins alone, and a site's is that within a sphere whose radius is about 0.4 of its atom's shortest bond.", "A label such as Eu1 counts that element's sites, in the structure's order.", "The polarisation is averaged over about 0.1 eV.", "Eu's filled 4f levels lie too high, and can add states of one spin at the Fermi level, so the polarisation may be far too large.", "r²SCAN puts Eu's filled 4f levels too high, which narrows the gap of a compound of divalent Eu or closes it, and its volume can be 5% too small.", "r²SCAN can choose the wrong magnetic order in a metal."], "caution": "Some of these results are doubtful; see the notes after them.", "structure": {"cell": {"a": 5.701, "c": 27.912}, "sites": [["La", "3a", 0, 0, 0], ["Eu", "3a", 0, 0, 0.1254], ["Eu", "3a", 0, 0, 0.4999], ["Eu", "3a", 0, 0, 0.6243], ["Al", "3a", 0, 0, 0.3122], ["Al", "3a", 0, 0, 0.8126], ["Al", "9b", 0.1669, 0.8331, 0.396], ["Al", "9b", 0.1665, 0.8335, 0.8955]], "relaxed_in": "r²SCAN", "starting_structure": "a guess, made by putting other elements into another crystal's structure, and relaxing or resizing it with learned potentials"}, "values": {"magnetic_order": "ferrimagnetic", "kind_of_order_is_decided_in_this_method": false, "net_moment_μB_per_formula_unit": 7.22, "magnetisation_T": 0.32, "site_moments_μB": {"Eu1": 6.84, "Eu2": -6.84, "Eu3": 6.88}, "spin_polarisation_at_fermi_level_percent": 12, "list_of_orders": [{"order": "spins opposed in all of the Eu2–Eu3 pairs at 3.47 Å, 1/3 of the Eu1–Eu2 pairs at 3.49 Å and 2/3 of the Eu1–Eu3 pairs at 5.72 Å", "energy_meV_per_magnetic_atom": -8.6}, {"order": "the ground state's order (spins opposed in all of the Eu2–Eu3 pairs at 3.47 Å, all of the Eu1–Eu2 pairs at 3.49 Å and none of the Eu1–Eu3 pairs at 5.72 Å)", "energy_meV_per_magnetic_atom": -8.5}, {"order": "spins opposed in none of the Eu2–Eu3 pairs at 3.47 Å, 2/3 of the Eu1–Eu2 pairs at 3.49 Å and 2/3 of the Eu1–Eu3 pairs at 5.72 Å", "energy_meV_per_magnetic_atom": -8.3}, {"order": "parallel spins", "energy_meV_per_magnetic_atom": 0}]}, "ground_state": {"method": "r²SCAN", "program": "dft", "energy_above_hull_meV_per_atom": 0}, "notes_on_the_results": {"notes": ["By their coarse meshes of k-points, the list's energies can be several meV off.", "The magnetic order is undecided, since the lowest states are too close to rank with confidence. One of them has opposed spins and no net moment, and the values are for another. Spins are opposed in all of the Eu2–Eu3 pairs at 3.47 Å and in all of the Eu1–Eu2 pairs at 3.49 Å.", "This is the lowest state found from 16 collinear starts. The list's distances and energies, per Eu, are from rougher runs with fewer k-points, on the structure relaxed from parallel spins. With the full k-points, and relaxed only where that promised a gain, this state lies 9.2 meV per Eu below parallel spins. Relaxing this order promised next to no gain, so its structure is the one to which the parallel start relaxed. The order that is lowest in the list ends 3.2 meV per Eu above this one. The list leaves out further states, from −4.7 up."]}}